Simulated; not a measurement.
{"reaction": "Al(CH3)3 + cyclo[OSiH2OSiH2OSiH2OSiH2] → Al(OSiH2OSiH2OSiH2OSiH2CH3)(CH3)2", "site": "cyclo[OSiH2OSiH2OSiH2OSiH2] stands for a siloxane ring of four Si. The surface is silica.", "what": "Exchange, which opens the ring. It breaks Al–C and Si–O, and makes Al–O and Si–C.", "about": "In area-selective deposition, unwanted growth often starts at a few sites or flaws of the surface that should stay bare. This is one first reaction at such a site, of a precursor, a fragment of one, an inhibitor, a co-reactant or a by-product. The second reactant is a small molecule that stands for one site of a surface, and its other groups only cap the bonds that would go on into the solid. It's free in the gas, so it lacks the solid's stiffness, crowding and neighbouring sites, and a cap that bends round and binds can set a value or a trend. Each molecule is taken as a monomer, though some dimerise, as many of Al's do. The entropies and rates are those of two free molecules, so they don't give a chance of sticking to a surface. The reaction was listed by rule, so the same pair may react faster in another way, and its molecules may never have been made. A complex may be held by a cap, and needn't be the lowest. Formulas show which atoms were joined at the start, and no multiple bonds.", "method": {"program": "PySCF 2.15.1, in Gaussian basis sets with density fitting. Elements beyond Kr have scalar-relativistic core potentials, and lighter ones no relativity.", "search": "The learned potential OrbMol-v2 searched each molecule's shapes, conformers and spins. It sought the path from random guesses with the bonds half made, and by drawing the free molecules together, and followed each saddle down on both sides. Isomers of one complex are taken to interconvert freely.", "structures": "The lowest few forms of each molecule and the lowest path's saddles were relaxed in ωB97X-D3(BJ), in def2-TZVP with def2-SVP on C and H. So were that path's intermediates, and the reactants' complex and the deepest one where the potential binds them by over 34 kJ/mol, in one whole spin. That functional also gave the harmonic vibrations (by finite differences), the dipoles, the Mayer bond orders and the Hirshfeld charges, whose free atoms are spherical, spin-restricted Hartree–Fock ones.", "energies": "Single points on those structures in def2-TZVPD, with no counterpoise correction. ωB97M-V is the main method, and each molecule has the spin that is lowest in it. Open shells are unrestricted, and so is a singlet saddle, pair's complex or molecule with a partly filled d shell, where ωB97X-D3(BJ) finds that lower. Those states were tested for stability only in that functional, from which the others start. The d⁰ molecules of Cr, Ru and Os were tested too, unless a doubt says otherwise, but are taken as open shells only where all four functionals prefer that by 8 kJ/mol or more, since exact exchange favours it. Other singlet molecules are restricted and untested. r²SCAN has no exact exchange, and usually puts barriers too low. Spin–orbit coupling is left out, but for the levels of free O, OH and halogen atoms, which are from separate first-order PBE0 runs in our DFT code.", "thermal_terms": "Ideal gases at 1 bar, of rigid rotors with unscaled harmonic vibrations, each in one conformer. The entropy of modes under about 100 cm⁻¹ is damped by Grimme's formula. All the methods share these terms.", "rates": "Transition-state theory from the free reactants over each saddle, with Eckart's tunnelling. That is in series with their meeting, as hard spheres 5 Å across, and with the products' parting, by detailed balance with such a meeting (or for a single product, with its falling apart at kT/h). They're forward rates, in the limit of high pressure, with any complex in a steady state. An error of 10 kJ/mol changes one eightfold at 300 °C. The shared entropies' error can be tenfold too, and isn't in the spread."}, "known_errors": ["Against measurements on small molecules, ωB97M-V missed three of our five marks. Its reaction enthalpies are off by 7 kJ/mol on average (8%) in 27 cases with no transition metal, which passed, and by 20 (24%) in 14 with one, which missed. Its 16 rates of abstraction are off threefold on average, which passed. Its 12 other rates are off twentyfold, and their changes between like cases by 106%, which missed. The worst are its only two of transition metals: Ti(NMe2)4 with NH3 is ten million times too slow, for no known reason, and Fe(CO)4 with H2, which changes spin, 20,000 times too fast. Its 20 activation energies are off by 7 kJ/mol (42%), which missed. In that order CCSD(T), which lacks that Ti case, is off by 6%, 16%, elevenfold, eightfold and 21%. Four more cases have no calculated rate. Nearly all the rates are of silanes and germanes, and none is of Mo, W, Ru, Rh or Ir, nor of an exchange between centres, a silylation, an addition to an oxo or a transfer of O.", "In 47 random cases with a rate, most of them small, a separate search from other random starts gave one over ten times higher in 1 (2%), by 300,000 times, and over ten times lower in 2.", "DFT refines only the potential's lowest saddle for a stage, unless that fails. ", "No site's model was checked against a measurement on a surface. So a small difference between two sites may be chance."], "molecules": {"Al(CH3)3": {"spin": "singlet", "reacting_bonds": ["Al–C 1.96 Å, order 1.05"], "dipole_D": 0.01, "symmetry_number": 6}, "cyclo[OSiH2OSiH2OSiH2OSiH2]": {"spin": "singlet", "reacting_bonds": ["Si–O 1.63 Å, order 1.12"], "charges_e": ["Si +0.50"], "dipole_D": 0.0, "symmetry_number": 4}, "Al(OSiH2OSiH2OSiH2OSiH2CH3)(CH3)2": {"spin": "singlet", "reacting_bonds": ["Al–O 1.75 Å, order 0.90", "Si–C 1.85 Å, order 1.16"], "charges_e": ["Al +0.50", "Si +0.44"], "dipole_D": 3.85, "symmetry_number": 1}}, "the_parted_bond_in_the_product": "Al–C 4.17 Å, order 0.00", "reaction_enthalpy_at_298_K_kJ_mol": {"ωB97M-V": -123.5, "PW6B95-D3(BJ)": -125.2, "PBE0-D3(BJ)": -124.3, "r²SCAN-D4": -124.2, "range": "1.7 kJ/mol, 1% of their mean size", "signs": "agree"}, "of_which_zero_point_kJ_mol": 9.6, "reaction_entropy_at_298_K_J_mol_K": -180.1, "ωB97M-V_reaction_free_energy_at_1_bar_kJ_mol": {"100 °C": -56.6, "200 °C": -39.2, "300 °C": -22.2, "400 °C": -5.5}, "paths": [{"whole_spin": "singlet", "tries": 128, "path": "The lowest found. A lower one may exist.", "stages": [{"saddle_between": "the reactants' complex and the product, by descents on the potential, whose saddle is like this one", "imaginary_mode_cm-1": "164i", "enthalpy_over_the_free_reactants_at_298_K_kJ_mol": {"ωB97M-V": 19.3, "PW6B95-D3(BJ)": 12.2, "PBE0-D3(BJ)": 12.9, "r²SCAN-D4": 15.4, "range": "7.1 kJ/mol, 47% of their mean size", "signs": "agree"}, "of_which_zero_point_kJ_mol": 11.7, "entropy_at_298_K_J_mol_K": -211.9, "parting": ["Al–C 2.20 Å, order 0.45", "Si–O 1.86 Å, order 0.62"], "forming": ["Al–O 1.81 Å, order 0.67", "Si–C 2.08 Å, order 0.77"], "other_bonds_between_the_two": ["Al–Si 2.81 Å, order 0.13"], "charge_on_the_first_reactants_atoms_e": 0.11, "structure_Å": "Al 0.00 0.00 0.00; C -1.48 -1.00 -0.76; H -1.77 -1.87 -0.15; H -2.39 -0.37 -0.85; H -1.25 -1.37 -1.78; C 0.13 0.63 1.84; H -0.58 1.46 2.02; H -0.12 -0.16 2.57; H 1.14 1.00 2.08; C 1.85 -1.13 -0.39; H 2.09 -1.98 -1.04; H 2.72 -0.92 0.24; H 1.12 -1.59 0.32; O 0.67 1.24 -1.14; Si 0.49 2.89 -1.13; H -0.81 3.11 -0.45; H 0.46 3.42 -2.51; O 1.64 3.60 -0.23; Si 3.19 3.30 0.21; H 3.24 1.92 0.77; H 3.59 4.30 1.22; O 4.21 3.40 -1.06; Si 4.06 2.54 -2.46; H 5.19 1.58 -2.56; H 4.06 3.48 -3.60; O 2.62 1.78 -2.40; Si 2.03 0.26 -1.93; H 1.21 -0.32 -3.01; H 3.39 -0.37 -2.02"}], "lowest_complexes_found": [{"what": "the reactants' complex", "enthalpy_over_the_free_reactants_at_298_K_kJ_mol": {"ωB97M-V": -59.6, "PW6B95-D3(BJ)": -63.4, "PBE0-D3(BJ)": -58.1, "r²SCAN-D4": -56.2, "range": "7.2 kJ/mol, 12% of their mean size", "signs": "agree"}, "entropy_at_298_K_J_mol_K": -186.6, "parting": ["Al–C 1.97 Å, order 1.04", "Si–O 1.68 Å, order 0.94"], "forming": ["Al–O 2.04 Å, order 0.35", "Si–C 3.29 Å, order 0.04"], "charge_on_the_first_reactants_atoms_e": -0.21}]}], "rates": {"°C": [100, 200, 300, 400], "log10_rate_constant_cm3_per_molecule_and_s": {"ωB97M-V": [-20.1, -19.2, -18.6, -18.1], "PW6B95-D3(BJ)": [-19.1, -18.4, -17.9, -17.5], "PBE0-D3(BJ)": [-19.2, -18.5, -18.0, -17.6], "r²SCAN-D4": [-19.5, -18.8, -18.2, -17.8], "range": [1.0, 0.8, 0.7, 0.6]}, "ωB97M-V_log10_chance_per_collision": [-10.5, -9.7, -9.1, -8.7], "ωB97M-V_limited_at_300_°C_by": "a saddle", "ωB97M-V_tunnelling_factor_at_the_highest_saddle": [1.0, 1.0, 1.0, 1.0]}, "doubts": ["Some of these results are doubtful; see the notes after them."], "notes_on_the_results": {"doubts": ["In the product the new group has bent back and binds the metal again (Al–O 1.97 Å, order 0.44), which lowers its enthalpy and entropy. A surface may not allow that, unless it's by a neighbouring group of the site itself."]}, "run_times": ["search over shapes, conformers and spins, with the learned potential OrbMol-v2, 2 runs (13 to 16 atoms): 26 s each on 4 vCPUs (AMD EPYC, Intel Xeon).", "ωB97X-D3(BJ) relaxations and vibrations, and single points in four functionals, in PySCF (13 atoms): 320 s on 4 vCPUs (AMD EPYC).", "ωB97X-D3(BJ) relaxations and vibrations, and single points in four functionals, in PySCF (16 atoms): 630 s on 16 vCPUs (AMD EPYC).", "search over shapes, conformers and spins, with the learned potential OrbMol-v2 (29 atoms): 172 s on 16 vCPUs (AMD EPYC).", "ωB97X-D3(BJ) relaxations and vibrations, and single points in four functionals, in PySCF (29 atoms): 3,132 s on 32 vCPUs (AMD EPYC).", "search for a reaction's path, with the learned potential OrbMol-v2, 2 runs (29 atoms): 758 to 1,269 s each on 16 vCPUs (AMD EPYC, Intel Xeon).", "ωB97X-D3(BJ) saddle search and vibrations, and single points in four functionals, in PySCF (29 atoms): 3,344 s on 32 vCPUs (AMD EPYC).", "ωB97X-D3(BJ) relaxation of a complex, its vibrations, and single points in four functionals, in PySCF (29 atoms): 2,516 s on 32 vCPUs (AMD EPYC)."]}